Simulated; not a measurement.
{"series": "Thermal ALD from Rh(hfac)(CO)2 and Si2H6", "what_changes": "the film or its face", "about": "These values are gathered from the members' own records, and the series may have further members that aren't given here. A pair of members is compared in the methods that have both. The methods disagree on it if two put it in opposite orders, each by more than any stated margin, and it's otherwise too close to tell if one is within that margin. Signs are counted likewise. A percentage is null where the mean size is within the margin. Agreement between methods doesn't show that they're right.", "quantities": [{"quantity": "the lowest temperature at which one dose of the precursor by itself leaves a C atom a nm² in broken ligands, in K", "methods_and_checks": ["Our own mean-field simulations of thermal ALD on one face of the film, every 25 °C from 50 to 650 °C, with rate constants from plane-wave DFT: rev-vdW-DF2's structures and vibrations, and each functional's single points. Doses are 10 Pa of the precursor for 2 s and 100 Pa of each co-reactant for 10 s. optB88-vdW is close kin to rev-vdW-DF2, and RPBE has no dispersion, which can give a molecule a false barrier to landing. The model has only the film's own surface and buries free carbon only where a quantity says so, so it can miss the decomposition that ends a real window. It assumes that by-products never return, so that an uphill cycle can run, that a dose of Si or B limits itself, and that just one layer of a compound film can react in a cycle, and mixes freely. It also assumes that H and a co-reactant's own species don't crowd the precursor's, though in DFT's layers they do. Many windows rest on that, so a note gives rev-vdW-DF2's value with shared crowding where it differs. Each cycle has its own list of steps, whose choice can change a carbon-bearing precursor's growth hundreds of times, and decide whether there is any. A full layer can jam, since a step's products need their whole size in it, which can give a false lack of growth. Growth can be very sensitive to those sizes: making one residue 7% smaller cut one cycle's a hundredfold, and giving fragments that differ only in H their own sizes, in place of one, moved some onsets by over 200 K, in several functionals alike. Growth counts as the film's where it's near its composition, the precursor doesn't go on depositing with its residues, and no one foreign solid stays favoured, with over one atom a nm² of its foreign elements on the face, through all the doses (in unlimited growth, the precursor's) of the last cycle, or of most of the last ones where they swing. One usually is after some dose, so a real film may be impure. Growth doesn't count as self-limited where a longer dose of the precursor, or of a co-reactant with Al or Zn, was found to raise the deposit steeply, to several layers. All four functionals put every checked deposition from a halide, a carbonyl or RuO4 too far uphill, by about half of its enthalpy's mean size, so a lack of growth, or etching, may be false even where they agree. This model missed our pass mark against published processes (70% of each outcome right, and temperatures within 50 K, better than guessing their median and 75% in order). So did an earlier version, whose cases guided its changes. It ran at its own doses, on flat faces, and is fitted to no case, but wasn't built blind to any. Growth counted, self-limited or not, at any temperature that the paper tried, unless one foreign solid stayed favoured. The figures are rev-vdW-DF2's. Its new cases are too few for a pass. Of 6 processes that grew the metal, it grew it in 3, but all of those are just old cases with one more dose. In 6 that grew an oxide or a nitride, it grew no metal, but nothing else either. For 7 precursors, its temperatures of decomposition were a mean 219 K from the published ones (42% of the absolute temperature; +162 K with its sign), or 120 K (23%; +40 K) if their carbon can become graphite, against 85 K for guessing their median. Many of the published ones are only upper bounds, and one is disputed. On the old cases, which are no test of the changes, it grew the metal in 19 of the 24 that did (RPBE in 4, and rev-vdW-DF2 in 2 if every adsorbate crowds every other), and wrongly in 3 of the 11 that didn't. It was off by 78 K (16%; +58 K) in 18 lowest reported temperatures of growth, against 47 K for guessing, and by 267 K (50%; +255 K) in 8 of decomposition, or 126 K (24%; +37 K) with graphite, against 86 K. Temperatures outside 50 to 650 °C count as those ends, and without graphite 9 of the 15 precursors didn't decompose below 650 °C. Most of the processes that grew the metal burn the ligands of Ru, Rh or Ir, and none confirms the model's growth from a chloride, or of a silicide or an aluminide. The model also missed our pass mark on published processes for Co, Cu, Ni, Pt, W and four nitrides, with no silicide or aluminide among them. They were listed beforehand, but the model was then changed after runs on closely related cycles, and a few weren't calculated. In rev-vdW-DF2 it grew the metal in 13 of 15 that did (7 if every adsorbate crowds every other, and 4 in RPBE), though two of those were only a Cu precursor's own decomposition. The count stayed at 13 until more of nitrogen's steps were added, which made it 14, but that came after these results had been seen, so the gain is no test. It grew the metal in just 2 of 12 more that had been set aside as poorer tests. It grew a conducting nitride in 2 of 10 that did, and only from 450 °C. Of 28 that gave an oxide, another nitride or nothing, it wrongly grew the conductor in 11 (4 with that crowding), and nothing in 14. With O₂ or O₃ as the only co-reactant, all 12 processes of Co, Cu, Ni and W really gave oxides, but it gave the metal in 7. It was off by a mean 122 K (23% of the absolute temperature; +89 K with its sign) in 11 lowest reported temperatures of growth, most of all on the nitrides, against 79 K for guessing their median. In 11 temperatures of decomposition, many only bounds and none on Cu or Ni, it was off by 264 K (51%; +264 K), or 135 K (26%; +84 K) with graphite, against 66 K. Those figures count as 650 °C the 2 that didn't grow below that, and the 7 that didn't decompose (1 with graphite)."], "members": [{"member": "Rh(100)", "note": "Perhaps lower in rev-vdW-DF2, r²SCAN+rVV10, optB88-vdW and RPBE. The precursor's carbon has no sink in the model's main runs, so any that stays shuts the face, and limits the growth by assumption. A lack of deposition by the precursor alone, or a window's upper end, is therefore no sign that it's stable. In the other limit, if its carbon can also become graphite with no barrier, which may be too easy, the precursor alone still stops up to 650 °C in rev-vdW-DF2. Other residues, or fragments that don't reach bare C, can still shut the face, so that is no sign of stability either.", "rev-vdW-DF2": 323.0, "r²SCAN+rVV10": 323.0, "optB88-vdW": 323.0, "RPBE": 323.0}, {"member": "Rh(111)", "note": "Perhaps lower in rev-vdW-DF2 and optB88-vdW. The precursor's carbon has no sink in the model's main runs, so any that stays shuts the face, and limits the growth by assumption. A lack of deposition by the precursor alone, or a window's upper end, is therefore no sign that it's stable. In the other limit, if its carbon can also become graphite with no barrier, which may be too easy, the precursor alone still stops up to 650 °C in rev-vdW-DF2. Other residues, or fragments that don't reach bare C, can still shut the face, so that is no sign of stability either.", "rev-vdW-DF2": 323.0, "r²SCAN+rVV10": 348.0, "optB88-vdW": 323.0, "RPBE": 498.0}, {"member": "Rh(211)", "note": "Perhaps lower in rev-vdW-DF2, r²SCAN+rVV10, optB88-vdW and RPBE. In the model all sites are alike, and each fragment and top has the best place that was found, so on this face every site can act as the step's edge, and the terraces have no paths of their own. As the precursor lands, a ligand already lets go of much of its hold on the metal, so its binding includes that, and its first barriers aren't those of the whole molecule. Whether a search finds such a form is partly chance, and can make similar precursors' binding differ by over 2 eV. The precursor's carbon has no sink in the model's main runs, so any that stays shuts the face, and limits the growth by assumption. A lack of deposition by the precursor alone, or a window's upper end, is therefore no sign that it's stable. In the other limit, if its carbon can also become graphite with no barrier, which may be too easy, the precursor alone still stops up to 650 °C in rev-vdW-DF2. Other residues, or fragments that don't reach bare C, can still shut the face, so that is no sign of stability either.", "rev-vdW-DF2": 323.0, "r²SCAN+rVV10": 323.0, "optB88-vdW": 323.0, "RPBE": 323.0}], "agreement": {"margin": 25.0, "all methods but RPBE": {"on_each_member's_sign": {"agree": 3, "disagree": 0}, "on_each_pair's_order": {"agree": 0, "disagree": 0, "too_close_to_tell": 3}}, "all methods": {"on_each_member's_sign": {"agree": 3, "disagree": 0}, "on_each_pair's_order": {"agree": 0, "disagree": 0, "too_close_to_tell": 3}}, "r²SCAN+rVV10 against rev-vdW-DF2": {"on_each_member's_sign": {"agree": 3, "disagree": 0}, "on_each_pair's_order": {"agree": 0, "disagree": 0, "too_close_to_tell": 3}, "mean_difference": 8.33, "mean_absolute_difference_as_percent_of_the_mean_size": 2.6, "mean_absolute_difference_in_changes_between_members_as_percent_of_their_mean_size": null}, "optB88-vdW against rev-vdW-DF2": {"on_each_member's_sign": {"agree": 3, "disagree": 0}, "on_each_pair's_order": {"agree": 0, "disagree": 0, "too_close_to_tell": 3}, "mean_difference": 0.0, "mean_absolute_difference_as_percent_of_the_mean_size": 0.0, "mean_absolute_difference_in_changes_between_members_as_percent_of_their_mean_size": null}, "RPBE against rev-vdW-DF2": {"on_each_member's_sign": {"agree": 3, "disagree": 0}, "on_each_pair's_order": {"agree": 0, "disagree": 0, "too_close_to_tell": 3}, "mean_difference": 58.3, "mean_absolute_difference_as_percent_of_the_mean_size": 18.1, "mean_absolute_difference_in_changes_between_members_as_percent_of_their_mean_size": null}}}, {"quantity": "the width of the film's window of self-limited growth up to 400 °C, in K (25 for each temperature in it)", "methods_and_checks": ["Our own mean-field simulations of thermal ALD on one face of the film, every 25 °C from 50 to 650 °C, with rate constants from plane-wave DFT: rev-vdW-DF2's structures and vibrations, and each functional's single points. Doses are 10 Pa of the precursor for 2 s and 100 Pa of each co-reactant for 10 s. optB88-vdW is close kin to rev-vdW-DF2, and RPBE has no dispersion, which can give a molecule a false barrier to landing. The model has only the film's own surface and buries free carbon only where a quantity says so, so it can miss the decomposition that ends a real window. It assumes that by-products never return, so that an uphill cycle can run, that a dose of Si or B limits itself, and that just one layer of a compound film can react in a cycle, and mixes freely. It also assumes that H and a co-reactant's own species don't crowd the precursor's, though in DFT's layers they do. Many windows rest on that, so a note gives rev-vdW-DF2's value with shared crowding where it differs. Each cycle has its own list of steps, whose choice can change a carbon-bearing precursor's growth hundreds of times, and decide whether there is any. A full layer can jam, since a step's products need their whole size in it, which can give a false lack of growth. Growth can be very sensitive to those sizes: making one residue 7% smaller cut one cycle's a hundredfold, and giving fragments that differ only in H their own sizes, in place of one, moved some onsets by over 200 K, in several functionals alike. Growth counts as the film's where it's near its composition, the precursor doesn't go on depositing with its residues, and no one foreign solid stays favoured, with over one atom a nm² of its foreign elements on the face, through all the doses (in unlimited growth, the precursor's) of the last cycle, or of most of the last ones where they swing. One usually is after some dose, so a real film may be impure. Growth doesn't count as self-limited where a longer dose of the precursor, or of a co-reactant with Al or Zn, was found to raise the deposit steeply, to several layers. All four functionals put every checked deposition from a halide, a carbonyl or RuO4 too far uphill, by about half of its enthalpy's mean size, so a lack of growth, or etching, may be false even where they agree. This model missed our pass mark against published processes (70% of each outcome right, and temperatures within 50 K, better than guessing their median and 75% in order). So did an earlier version, whose cases guided its changes. It ran at its own doses, on flat faces, and is fitted to no case, but wasn't built blind to any. Growth counted, self-limited or not, at any temperature that the paper tried, unless one foreign solid stayed favoured. The figures are rev-vdW-DF2's. Its new cases are too few for a pass. Of 6 processes that grew the metal, it grew it in 3, but all of those are just old cases with one more dose. In 6 that grew an oxide or a nitride, it grew no metal, but nothing else either. For 7 precursors, its temperatures of decomposition were a mean 219 K from the published ones (42% of the absolute temperature; +162 K with its sign), or 120 K (23%; +40 K) if their carbon can become graphite, against 85 K for guessing their median. Many of the published ones are only upper bounds, and one is disputed. On the old cases, which are no test of the changes, it grew the metal in 19 of the 24 that did (RPBE in 4, and rev-vdW-DF2 in 2 if every adsorbate crowds every other), and wrongly in 3 of the 11 that didn't. It was off by 78 K (16%; +58 K) in 18 lowest reported temperatures of growth, against 47 K for guessing, and by 267 K (50%; +255 K) in 8 of decomposition, or 126 K (24%; +37 K) with graphite, against 86 K. Temperatures outside 50 to 650 °C count as those ends, and without graphite 9 of the 15 precursors didn't decompose below 650 °C. Most of the processes that grew the metal burn the ligands of Ru, Rh or Ir, and none confirms the model's growth from a chloride, or of a silicide or an aluminide. The model also missed our pass mark on published processes for Co, Cu, Ni, Pt, W and four nitrides, with no silicide or aluminide among them. They were listed beforehand, but the model was then changed after runs on closely related cycles, and a few weren't calculated. In rev-vdW-DF2 it grew the metal in 13 of 15 that did (7 if every adsorbate crowds every other, and 4 in RPBE), though two of those were only a Cu precursor's own decomposition. The count stayed at 13 until more of nitrogen's steps were added, which made it 14, but that came after these results had been seen, so the gain is no test. It grew the metal in just 2 of 12 more that had been set aside as poorer tests. It grew a conducting nitride in 2 of 10 that did, and only from 450 °C. Of 28 that gave an oxide, another nitride or nothing, it wrongly grew the conductor in 11 (4 with that crowding), and nothing in 14. With O₂ or O₃ as the only co-reactant, all 12 processes of Co, Cu, Ni and W really gave oxides, but it gave the metal in 7. It was off by a mean 122 K (23% of the absolute temperature; +89 K with its sign) in 11 lowest reported temperatures of growth, most of all on the nitrides, against 79 K for guessing their median. In 11 temperatures of decomposition, many only bounds and none on Cu or Ni, it was off by 264 K (51%; +264 K), or 135 K (26%; +84 K) with graphite, against 66 K. Those figures count as 650 °C the 2 that didn't grow below that, and the 7 that didn't decompose (1 with graphite)."], "members": [{"member": "Rh(100)", "note": "The precursor's carbon has no sink in the model's main runs, so any that stays shuts the face, and limits the growth by assumption. A lack of deposition by the precursor alone, or a window's upper end, is therefore no sign that it's stable. In the other limit, if its carbon can also become graphite with no barrier, which may be too easy, the precursor alone still stops up to 650 °C in rev-vdW-DF2. Other residues, or fragments that don't reach bare C, can still shut the face, so that is no sign of stability either.", "rev-vdW-DF2": 0.0, "r²SCAN+rVV10": 0.0, "optB88-vdW": 0.0, "RPBE": 0.0}, {"member": "Rh(111)", "note": "The precursor's carbon has no sink in the model's main runs, so any that stays shuts the face, and limits the growth by assumption. A lack of deposition by the precursor alone, or a window's upper end, is therefore no sign that it's stable. In the other limit, if its carbon can also become graphite with no barrier, which may be too easy, the precursor alone still stops up to 650 °C in rev-vdW-DF2. Other residues, or fragments that don't reach bare C, can still shut the face, so that is no sign of stability either.", "rev-vdW-DF2": 0.0, "r²SCAN+rVV10": 0.0, "optB88-vdW": 0.0, "RPBE": 0.0}, {"member": "Rh(211)", "note": "In the model all sites are alike, and each fragment and top has the best place that was found, so on this face every site can act as the step's edge, and the terraces have no paths of their own. As the precursor lands, a ligand already lets go of much of its hold on the metal, so its binding includes that, and its first barriers aren't those of the whole molecule. Whether a search finds such a form is partly chance, and can make similar precursors' binding differ by over 2 eV. The precursor's carbon has no sink in the model's main runs, so any that stays shuts the face, and limits the growth by assumption. A lack of deposition by the precursor alone, or a window's upper end, is therefore no sign that it's stable. In the other limit, if its carbon can also become graphite with no barrier, which may be too easy, the precursor alone still stops up to 650 °C in rev-vdW-DF2. Other residues, or fragments that don't reach bare C, can still shut the face, so that is no sign of stability either. Near or below the simulated amounts of Si*, DFT's layers rebuild the face or react, so their saturation is unsure, and a real face may go on reacting.", "rev-vdW-DF2": 0.0, "r²SCAN+rVV10": 0.0, "optB88-vdW": 0.0, "RPBE": 0.0}], "agreement": {"margin": 25.0, "all methods but RPBE": {"on_each_member's_sign": {"agree": 0, "disagree": 0, "too_close_to_tell": 3}, "on_each_pair's_order": {"agree": 0, "disagree": 0, "too_close_to_tell": 3}}, "all methods": {"on_each_member's_sign": {"agree": 0, "disagree": 0, "too_close_to_tell": 3}, "on_each_pair's_order": {"agree": 0, "disagree": 0, "too_close_to_tell": 3}}, "r²SCAN+rVV10 against rev-vdW-DF2": {"on_each_member's_sign": {"agree": 0, "disagree": 0, "too_close_to_tell": 3}, "on_each_pair's_order": {"agree": 0, "disagree": 0, "too_close_to_tell": 3}, "mean_difference": 0.0, "mean_absolute_difference_as_percent_of_the_mean_size": null, "mean_absolute_difference_in_changes_between_members_as_percent_of_their_mean_size": null}, "optB88-vdW against rev-vdW-DF2": {"on_each_member's_sign": {"agree": 0, "disagree": 0, "too_close_to_tell": 3}, "on_each_pair's_order": {"agree": 0, "disagree": 0, "too_close_to_tell": 3}, "mean_difference": 0.0, "mean_absolute_difference_as_percent_of_the_mean_size": null, "mean_absolute_difference_in_changes_between_members_as_percent_of_their_mean_size": null}, "RPBE against rev-vdW-DF2": {"on_each_member's_sign": {"agree": 0, "disagree": 0, "too_close_to_tell": 3}, "on_each_pair's_order": {"agree": 0, "disagree": 0, "too_close_to_tell": 3}, "mean_difference": 0.0, "mean_absolute_difference_as_percent_of_the_mean_size": null, "mean_absolute_difference_in_changes_between_members_as_percent_of_their_mean_size": null}}}]}